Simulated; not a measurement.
{"material": "Pnma PtSi(100) on Pmc2₁ ScAlN₂(100) [wurtzite (11-20)]", "family": "metals on semiconductors and insulators", "design": {"substrate": "ScAlN2", "film": "PtSi", "fit": 1}, "method": "One abrupt interface between two stoichiometric slabs in vacuum, at 0 K, with the film strained to the substrate. Indices are on the axes of each space group's standard setting. Each crystal was relaxed beforehand in r²SCAN+rVV10 in VASP. The learned potential PET-MAD ranked its faces and endings, and with D3 chose the arrangement, and but for magnetic metals and some other magnets set the film's thinning and inner displacements and each slab's far face, which DFT holds as they are. r²SCAN+rVV10 in our DFT code (PAW, 480 eV, dipole correction) relaxed up to 6 Å on each side of the interface, and the same atoms of each slab alone, for up to three pairs of endings. The values are those of the pair with the highest work of separation less the cost of its two cuts, which is the potential's less what the bare slabs gain in DFT. Band edges are those of the unstrained bulk crystals in HSE06, plus any spin–orbit shift from r²SCAN in VASP, lined up by the atoms' potentials in each slab's middle, and followed to the interface along any field there.", "check_against_measurements": {"summary": "The barriers were compared with published measurements on 249 pairs, whatever face was measured and with a pair's two barriers related by its measured gap, and were 0.45 eV off for electrons and 0.53 for holes (root mean square), with the largest misses on wide gaps. Their differences between two substrates under one metal beat predicting none, though for electrons only narrowly without the gaps of over 5 eV, but those between two metals on one substrate didn't: they were 0.44 eV off against 0.38, though 70% of those measured at 0.2 eV or more had the right sign. The works were compared with those of 62 pairs, mostly from liquid drops on ceramics or glass and then raised by 28% (the median by which the solid metals' calculated surface energies exceed their liquids' measured surface tensions), and were 0.76 J/m² too high on average, most of all on nitrides, SiC and diamond, and their differences were worse than predicting none (1.04 against 0.54 J/m²). The dipole is unchecked. Where two metals' barriers were calculated to differ by 0.65 eV or more, the measured difference was typically a third of that, so a ranking of metals is the calculation's, and may not hold in real contacts. The 25 electron barriers that were calculated at 0.6 eV or less, with 1.5 eV or more for holes, were 0.5 eV too low on average. About a fifth of the library was added after this comparison: most of its magnets, ordered alloys and semimetals, every crystal of over 24 atoms, and those with Pr, Nd or a noble gas. Eleven electron barriers with those metals, seven of them Cr's, were then 0.77 eV off, or 0.43 without Cr on BN, which was 2.2 eV too low. Three more were stopped unfinished.", "properties": {"electron barrier": {"bar": "missed, with an error in a change of substrate of 0.63 eV, against a bar of 0.40 and 1.31 for predicting no change", "least_change_taken_as_resolved": "0.65 eV"}, "hole barrier": {"bar": "missed, with an error in a change of substrate of 0.80 eV, against a bar of 0.40 and 1.71 for predicting no change", "least_change_taken_as_resolved": "0.8 eV"}}, "failed": {"a barrier's change between two metals on one substrate": "an error of 0.44 eV, against a bar of 0.40 and 0.38 for predicting no change", "work of separation": "an error in a change of 1.04 J/m², against a bar of 0.45 and 0.54 for predicting no change"}}, "known_limit": "Against measurements of liquid metals on crystals with a gap, this method's works of separation did worse than predicting no change. They are those of ideal, clean faces, and can be many times the measured ones, above all on diamond, SiC and nitrides.", "warnings": ["Under this face, ScAlN₂'s ordered cell has planes with unlike shares of Sc and Al, where a random alloy's are alike. So its bare levels and the values belong to this ordering and ending, and needn't be the alloy's.", "ScAlN₂ is a small ordered cell, which stands for a crystal whose mixed atoms are usually disordered. Its gap and band edges may differ from a random one's by a few tenths of an eV.", "Nothing tests how far the two crystals would react in time, or whether this interface could be grown. Other faces, endings or oxygen contents can give very different values."], "caution": "Some of these results are doubtful; see the notes after them.", "substrate": {"formula": "ScAlN2", "space_group": "Pmc2_1", "lattice_lengths_A": [3.322, 5.916, 4.934], "face": "(100)", "cells_in_the_ending": 1, "outer_planes_before_relaxing": "Sc₂N₂, Al₂N₂ at 1.7 Å", "on_the_relaxed_bare_face": "each element's outermost atom lies at a depth of 0.0 Å for Sc, 0.1 Å for N and 1.7 Å for Al", "hse06_gap_eV": 4.21, "r2scan_rvv10_gap_without_spin_orbit_coupling_eV": 3.37, "spin_orbit_coupling_included": false, "bare_ionisation_energy_eV": 3.92, "bare_electron_affinity_eV": -0.29}, "film": {"formula": "PtSi", "space_group": "Pnma", "lattice_lengths_A": [5.611, 3.606, 5.932], "face": "(100)", "cells_in_the_ending": 1, "outer_planes_before_relaxing": "Si, Pt₂ at 1.0 Å, Si at 2.0 Å, Si at 2.8 Å", "on_the_relaxed_bare_face": "each element's outermost atom lies at a depth of 0.0 Å for Si and 0.8 Å for Pt", "note": "The lattice lengths are the unstrained crystal's, and the bare levels the strained film's.", "bare_work_function_eV": 5.13}, "fit": "4 cells of PtSi(100) on 3 of ScAlN₂(100), with [001] along [010], in 87.6 Å² and 224 atoms; the film is strained by +2.6% and −0.3% in the plane and −1.1% along its normal", "values": {"electron_barrier_eV": 2.2, "hole_barrier_eV": 2.01, "work_of_separation_J_per_m2": 3.01, "shortest_distance_across_A": 1.74, "interface_dipole_eV": 3.22}, "standard_errors": {}, "definitions": {"electron_barrier_eV": "The substrate's conduction edge less the Fermi level.", "hole_barrier_eV": "The Fermi level less the substrate's valence edge.", "work_of_separation_J_per_m2": "The energy to part the interface into two relaxed slabs, with the film still strained.", "shortest_distance_across_A": "The shortest distance between an atom of the substrate and one of the film.", "interface_dipole_eV": "How far joining raises the film's levels against the substrate's, from where a common vacuum level puts them."}, "search": ["the learned potential PET-MAD, with D3's dispersion, relaxed 32 placings of 2 pairs of endings, and has a work of separation of 2.83 J/m² for this one", "ScAlN₂ ends, before relaxing and in one cell of its face, in Sc₂N₂, Al₂N₂ at 1.7 Å", "PtSi ends, before relaxing and in one cell of its face, in Si, Pt₂ at 1.0 Å, Si at 2.0 Å, Si at 2.8 Å", "ScAlN₂'s indices are on its ordered cell's axes, and its (100) is the (11-20) face of its parent wurtzite"], "other_endings": ["in the same DFT with ScAlN₂ ending in Al₂N₂, Sc₂N₂ at 1.7 Å, which ranks 1.06 J/m² behind: electron barrier 1.84 eV, hole barrier 2.37 eV, dipole +0.66 eV and work of separation 1.95 J/m², with a bare ionisation energy of 6.83 eV for ScAlN₂ and Si–N nearest across (its joined cell's furthest atom, of Pt, moved 0.80 Å)"], "bonding": "shortest distance across 1.74 Å (Si–N, the film's atom first); contacts within 1.17 times their covalent radii and 0.7 Å of both atoms' shortest: Si–N 4.6 per nm² at 1.74–1.75 Å, Pt–N 1.1 per nm² at 2.37 Å, Pt–Sc 9.1 per nm² at 2.77–2.98 Å", "structure": {"cell_A": [[0.0, 5.916, 0.0], [-14.802, 0.0, 0.0], [0.0, 0.0, 46.08]], "symbols": "Al Al N N Sc Sc N N Al Al N N Sc Sc N N Al Al N N Sc Sc N N Al Al N N Sc Sc N N Al Al N N Sc Sc N N Al Al N N Sc Sc N N Al Al N N Sc Sc N N Al Al N N Sc Sc N N Al Al N N Sc Sc N N Al Al N N Sc Sc N N Al Al N N Sc Sc N N Al Al N N Sc Sc N N Al Al N N Sc Sc N N Al Al N N Sc Sc N N Al Al N N Sc Sc N N Al Al N N Sc Sc N N Al Al N N Sc Sc N N Al Al N N Sc Sc N N Si Pt Pt Si Si Pt Pt Si Si Pt Pt Si Si Pt Pt Si Si Pt Pt Si Si Pt Pt Si Si Pt Pt Si Si Pt Pt Si Si Pt Pt Si Si Pt Pt Si Si Pt Pt Si Si Pt Pt Si Si Pt Pt Si Si Pt Pt Si Si Pt Pt Si Si Pt Pt Si Si Pt Pt Si Si Pt Pt Si Si Pt Pt Si Si Pt Pt Si", "substrate_atoms": 144, "positions_from_the_learned_potential_A": [[-7.23, 3.69, 6.9], [-9.7, 2.23, 6.9], [-5.48, 3.84, 6.59], [-7.95, 2.08, 6.59], [-4.95, 4.91, 8.21], [-7.41, 1.0, 8.21], [-7.74, 4.82, 8.3], [-5.27, 1.1, 8.3], [-7.31, 3.89, 9.95], [-9.78, 2.03, 9.95], [-5.43, 3.8, 9.9], [-7.9, 2.11, 9.9], [-4.94, 4.88, 11.58], [-7.4, 1.04, 11.58], [-7.71, 4.83, 11.58], [-5.24, 1.09, 11.58], [-7.31, 3.9, 13.24], [-9.78, 2.01, 13.24], [-5.43, 3.78, 13.24], [-7.9, 2.13, 13.24], [-4.94, 4.88, 14.9], [-7.4, 1.04, 14.9], [-7.71, 4.83, 14.9], [-5.24, 1.09, 14.9], [-7.31, 3.9, 16.56], [-9.78, 2.01, 16.56], [-5.43, 3.78, 16.56], [-7.9, 2.13, 16.56], [-4.94, 4.88, 18.22], [-7.4, 1.04, 18.22], [-7.71, 4.83, 18.22], [-5.24, 1.09, 18.22], [-7.31, 3.9, 19.88], [-9.78, 2.01, 19.88], [-5.43, 3.78, 19.88], [-7.9, 2.13, 19.88], [-4.92, 4.88, 21.52], [-7.42, 1.02, 21.56], [-7.73, 4.81, 21.54], [-5.24, 1.08, 21.52], [-7.33, 3.84, 23.15], [-9.8, 2.01, 23.15], [-5.44, 3.79, 23.16], [-7.92, 2.06, 23.3], [-5.18, 4.89, 24.86], [-7.4, 1.03, 25.04], [-7.55, 4.78, 24.81], [-5.24, 1.05, 24.73], [-2.3, 3.69, 6.9], [-4.77, 2.23, 6.9], [-0.55, 3.84, 6.59], [-3.02, 2.08, 6.59], [-0.01, 4.91, 8.21], [-2.48, 1.0, 8.21], [-2.8, 4.82, 8.3], [-0.34, 1.1, 8.3], [-2.38, 3.89, 9.95], [-4.85, 2.03, 9.95], [-0.5, 3.8, 9.9], [-2.96, 2.11, 9.9], [-0.0, 4.88, 11.58], [-2.47, 1.04, 11.58], [-2.77, 4.83, 11.58], [-0.31, 1.09, 11.58], [-2.38, 3.9, 13.24], [-4.84, 2.01, 13.24], [-0.5, 3.78, 13.24], [-2.96, 2.13, 13.24], [-0.0, 4.88, 14.9], [-2.47, 1.04, 14.9], [-2.77, 4.83, 14.9], [-0.31, 1.09, 14.9], [-2.38, 3.9, 16.56], [-4.84, 2.01, 16.56], [-0.5, 3.78, 16.56], [-2.96, 2.13, 16.56], [-0.0, 4.88, 18.22], [-2.47, 1.04, 18.22], [-2.77, 4.83, 18.22], [-0.31, 1.09, 18.22], [-2.38, 3.9, 19.88], [-4.84, 2.01, 19.88], [-0.5, 3.78, 19.88], [-2.96, 2.13, 19.88], [-0.04, 4.88, 21.57], [-2.5, 1.03, 21.55], [-2.75, 4.81, 21.57], [-0.36, 1.08, 21.5], [-2.38, 3.86, 23.21], [-4.85, 2.02, 23.14], [-0.5, 3.81, 23.33], [-2.95, 2.07, 23.29], [-14.62, 4.77, 25.09], [-2.84, 0.99, 25.06], [-2.91, 4.76, 24.81], [-0.19, 0.96, 24.66], [-12.17, 3.69, 6.9], [-14.64, 2.23, 6.9], [-10.42, 3.84, 6.59], [-12.88, 2.08, 6.59], [-9.88, 4.91, 8.21], [-12.35, 1.0, 8.21], [-12.67, 4.82, 8.3], [-10.2, 1.1, 8.3], [-12.25, 3.89, 9.95], [-14.71, 2.03, 9.95], [-10.36, 3.8, 9.9], [-12.83, 2.11, 9.9], [-9.87, 4.88, 11.58], [-12.34, 1.04, 11.58], [-12.64, 4.83, 11.58], [-10.18, 1.09, 11.58], [-12.24, 3.9, 13.24], [-14.71, 2.01, 13.24], [-10.36, 3.78, 13.24], [-12.83, 2.13, 13.24], [-9.87, 4.88, 14.9], [-12.34, 1.04, 14.9], [-12.64, 4.83, 14.9], [-10.18, 1.09, 14.9], [-12.24, 3.9, 16.56], [-14.71, 2.01, 16.56], [-10.36, 3.78, 16.56], [-12.83, 2.13, 16.56], [-9.87, 4.88, 18.22], [-12.34, 1.04, 18.22], [-12.64, 4.83, 18.22], [-10.18, 1.09, 18.22], [-12.24, 3.9, 19.88], [-14.71, 2.01, 19.88], [-10.36, 3.78, 19.88], [-12.83, 2.13, 19.88], [-9.87, 4.87, 21.57], [-12.32, 1.02, 21.5], [-12.67, 4.84, 21.48], [-10.16, 1.08, 21.52], [-12.28, 3.91, 23.07], [-14.76, 2.03, 23.08], [-10.38, 3.79, 23.29], [-12.89, 2.16, 23.1], [-10.54, 4.8, 25.11], [-12.59, 1.08, 24.77], [-12.61, 4.94, 24.6], [-10.38, 1.0, 24.66], [-5.25, 4.82, 39.49], [-7.1, 0.17, 38.7], [-5.25, 2.56, 38.61], [-7.1, 3.79, 37.79], [-5.24, 0.79, 36.95], [-7.09, 5.36, 35.9], [-5.25, 3.08, 35.81], [-7.1, 1.76, 34.96], [-5.24, 4.78, 34.1], [-7.09, 0.16, 33.14], [-5.24, 2.45, 33.09], [-7.09, 3.75, 32.12], [-5.25, 0.81, 31.29], [-7.16, 5.44, 30.44], [-5.25, 3.15, 30.27], [-7.06, 1.82, 29.38], [-5.22, 4.28, 28.17], [-6.85, 0.03, 27.73], [-5.2, 2.57, 26.48], [-7.27, 4.0, 26.33], [-8.95, 4.82, 39.49], [-10.8, 0.17, 38.7], [-8.95, 2.56, 38.61], [-10.8, 3.79, 37.79], [-8.94, 0.79, 36.95], [-10.79, 5.36, 35.9], [-8.95, 3.08, 35.81], [-10.8, 1.76, 34.96], [-8.94, 4.78, 34.1], [-10.79, 0.16, 33.14], [-8.94, 2.45, 33.09], [-10.79, 3.75, 32.12], [-8.96, 0.85, 31.29], [-10.82, 5.46, 30.47], [-8.99, 3.14, 30.24], [-10.83, 1.83, 29.37], [-8.83, 4.69, 28.37], [-10.72, 0.04, 27.8], [-8.52, 2.37, 27.41], [-10.39, 1.74, 26.23], [-12.65, 4.82, 39.49], [-14.5, 0.17, 38.7], [-12.65, 2.56, 38.61], [-14.5, 3.79, 37.79], [-12.64, 0.79, 36.95], [-14.5, 5.36, 35.9], [-12.65, 3.08, 35.81], [-14.5, 1.76, 34.96], [-12.64, 4.78, 34.1], [-14.49, 0.16, 33.14], [-12.64, 2.45, 33.09], [-14.49, 3.75, 32.12], [-12.65, 0.87, 31.27], [-14.49, 5.46, 30.47], [-12.66, 3.2, 30.15], [-14.49, 1.83, 29.36], [-12.62, 4.52, 27.98], [-14.51, 0.03, 27.79], [-12.62, 2.2, 27.32], [-0.04, 1.72, 26.22], [-1.55, 4.82, 39.49], [-3.4, 0.17, 38.7], [-1.55, 2.56, 38.61], [-3.39, 3.79, 37.79], [-1.54, 0.79, 36.95], [-3.39, 5.36, 35.9], [-1.55, 3.08, 35.81], [-3.4, 1.76, 34.96], [-1.54, 4.78, 34.1], [-3.39, 0.16, 33.14], [-1.54, 2.45, 33.09], [-3.39, 3.75, 32.12], [-1.53, 0.85, 31.3], [-3.35, 5.44, 30.45], [-1.52, 3.15, 30.25], [-3.43, 1.81, 29.37], [-1.6, 4.7, 28.38], [-3.58, 0.03, 27.72], [-1.89, 2.36, 27.45], [-3.15, 3.98, 26.35]], "relaxed_positions_A": [[-7.23, 3.69, 6.9], [-9.7, 2.23, 6.9], [-5.48, 3.84, 6.59], [-7.95, 2.08, 6.59], [-4.95, 4.91, 8.21], [-7.41, 1.0, 8.21], [-7.74, 4.82, 8.3], [-5.27, 1.1, 8.3], [-7.31, 3.89, 9.95], [-9.78, 2.03, 9.95], [-5.43, 3.8, 9.9], [-7.9, 2.11, 9.9], [-4.94, 4.88, 11.58], [-7.4, 1.04, 11.58], [-7.71, 4.83, 11.58], [-5.24, 1.09, 11.58], [-7.31, 3.9, 13.24], [-9.78, 2.01, 13.24], [-5.43, 3.78, 13.24], [-7.9, 2.13, 13.24], [-4.94, 4.88, 14.9], [-7.4, 1.04, 14.9], [-7.71, 4.83, 14.9], [-5.24, 1.09, 14.9], [-7.31, 3.9, 16.56], [-9.78, 2.01, 16.56], [-5.43, 3.78, 16.56], [-7.9, 2.13, 16.56], [-4.94, 4.88, 18.22], [-7.4, 1.04, 18.22], [-7.71, 4.83, 18.22], [-5.24, 1.09, 18.22], [-7.31, 3.9, 19.88], [-9.78, 2.01, 19.88], [-5.43, 3.78, 19.88], [-7.9, 2.13, 19.88], [-4.92, 4.88, 21.53], [-7.41, 1.02, 21.56], [-7.74, 4.82, 21.53], [-5.24, 1.08, 21.52], [-7.34, 3.84, 23.14], [-9.8, 2.0, 23.15], [-5.45, 3.79, 23.16], [-7.92, 2.06, 23.29], [-5.17, 4.93, 24.84], [-7.42, 1.02, 25.05], [-7.59, 4.79, 24.77], [-5.29, 1.06, 24.71], [-2.3, 3.69, 6.9], [-4.77, 2.23, 6.9], [-0.55, 3.84, 6.59], [-3.02, 2.08, 6.59], [-0.01, 4.91, 8.21], [-2.48, 1.0, 8.21], [-2.8, 4.82, 8.3], [-0.34, 1.1, 8.3], [-2.38, 3.89, 9.95], [-4.85, 2.03, 9.95], [-0.5, 3.8, 9.9], [-2.96, 2.11, 9.9], [-0.0, 4.88, 11.58], [-2.47, 1.04, 11.58], [-2.77, 4.83, 11.58], [-0.31, 1.09, 11.58], [-2.38, 3.9, 13.24], [-4.84, 2.01, 13.24], [-0.5, 3.78, 13.24], [-2.96, 2.13, 13.24], [-0.0, 4.88, 14.9], [-2.47, 1.04, 14.9], [-2.77, 4.83, 14.9], [-0.31, 1.09, 14.9], [-2.38, 3.9, 16.56], [-4.84, 2.01, 16.56], [-0.5, 3.78, 16.56], [-2.96, 2.13, 16.56], [-0.0, 4.88, 18.22], [-2.47, 1.04, 18.22], [-2.77, 4.83, 18.22], [-0.31, 1.09, 18.22], [-2.38, 3.9, 19.88], [-4.84, 2.01, 19.88], [-0.5, 3.78, 19.88], [-2.96, 2.13, 19.88], [-0.05, 4.87, 21.59], [-2.51, 1.02, 21.56], [-2.76, 4.8, 21.56], [-0.37, 1.07, 21.49], [-2.38, 3.85, 23.21], [-4.86, 2.02, 23.16], [-0.5, 3.79, 23.33], [-2.95, 2.06, 23.3], [-14.62, 4.74, 25.09], [-2.76, 0.98, 25.07], [-2.92, 4.76, 24.78], [-0.25, 0.94, 24.66], [-12.17, 3.69, 6.9], [-14.64, 2.23, 6.9], [-10.42, 3.84, 6.59], [-12.88, 2.08, 6.59], [-9.88, 4.91, 8.21], [-12.35, 1.0, 8.21], [-12.67, 4.82, 8.3], [-10.2, 1.1, 8.3], [-12.25, 3.89, 9.95], [-14.71, 2.03, 9.95], [-10.36, 3.8, 9.9], [-12.83, 2.11, 9.9], [-9.87, 4.88, 11.58], [-12.34, 1.04, 11.58], [-12.64, 4.83, 11.58], [-10.18, 1.09, 11.58], [-12.24, 3.9, 13.24], [-14.71, 2.01, 13.24], [-10.36, 3.78, 13.24], [-12.83, 2.13, 13.24], [-9.87, 4.88, 14.9], [-12.34, 1.04, 14.9], [-12.64, 4.83, 14.9], [-10.18, 1.09, 14.9], [-12.24, 3.9, 16.56], [-14.71, 2.01, 16.56], [-10.36, 3.78, 16.56], [-12.83, 2.13, 16.56], [-9.87, 4.88, 18.22], [-12.34, 1.04, 18.22], [-12.64, 4.83, 18.22], [-10.18, 1.09, 18.22], [-12.24, 3.9, 19.88], [-14.71, 2.01, 19.88], [-10.36, 3.78, 19.88], [-12.83, 2.13, 19.88], [-9.88, 4.87, 21.58], [-12.34, 1.01, 21.51], [-12.68, 4.83, 21.47], [-10.18, 1.07, 21.51], [-12.29, 3.9, 23.07], [-14.77, 2.01, 23.09], [-10.39, 3.77, 23.28], [-12.9, 2.15, 23.11], [-10.52, 4.79, 25.11], [-12.58, 1.07, 24.78], [-12.62, 4.95, 24.59], [-10.36, 0.99, 24.65], [-5.25, 4.87, 39.48], [-7.1, 0.21, 38.7], [-5.24, 2.61, 38.61], [-7.09, 3.84, 37.79], [-5.24, 0.84, 36.95], [-7.09, 5.41, 35.9], [-5.25, 3.12, 35.81], [-7.1, 1.81, 34.95], [-5.24, 4.82, 34.1], [-7.09, 0.21, 33.14], [-5.24, 2.5, 33.09], [-7.09, 3.8, 32.12], [-5.25, 0.87, 31.27], [-7.14, 5.5, 30.47], [-5.24, 3.21, 30.27], [-7.04, 1.86, 29.36], [-5.21, 4.31, 28.15], [-6.87, 0.03, 27.77], [-5.21, 2.61, 26.49], [-7.28, 4.05, 26.31], [-8.95, 4.87, 39.48], [-10.8, 0.21, 38.7], [-8.95, 2.61, 38.61], [-10.79, 3.84, 37.79], [-8.94, 0.84, 36.95], [-10.79, 5.41, 35.9], [-8.95, 3.12, 35.81], [-10.8, 1.81, 34.95], [-8.94, 4.82, 34.1], [-10.79, 0.21, 33.14], [-8.94, 2.5, 33.09], [-10.79, 3.8, 32.12], [-8.96, 0.89, 31.28], [-10.81, 5.52, 30.49], [-8.98, 3.2, 30.26], [-10.83, 1.88, 29.33], [-8.84, 4.71, 28.37], [-10.71, 0.05, 27.81], [-8.52, 2.41, 27.41], [-10.39, 1.74, 26.22], [-12.65, 4.87, 39.48], [-14.5, 0.21, 38.7], [-12.65, 2.61, 38.61], [-14.5, 3.84, 37.79], [-12.64, 0.84, 36.95], [-14.49, 5.41, 35.9], [-12.65, 3.12, 35.81], [-14.5, 1.81, 34.95], [-12.64, 4.82, 34.1], [-14.49, 0.21, 33.14], [-12.64, 2.5, 33.09], [-14.49, 3.8, 32.12], [-12.65, 0.91, 31.25], [-14.5, 5.52, 30.49], [-12.66, 3.26, 30.15], [-14.48, 1.88, 29.33], [-12.61, 4.54, 27.92], [-14.51, 0.05, 27.8], [-12.6, 2.23, 27.3], [-0.03, 1.72, 26.21], [-1.55, 4.87, 39.48], [-3.4, 0.21, 38.7], [-1.54, 2.61, 38.61], [-3.39, 3.84, 37.79], [-1.54, 0.84, 36.95], [-3.39, 5.41, 35.9], [-1.55, 3.12, 35.81], [-3.4, 1.81, 34.95], [-1.54, 4.82, 34.1], [-3.39, 0.21, 33.14], [-1.54, 2.5, 33.09], [-3.39, 3.8, 32.12], [-1.54, 0.89, 31.29], [-3.36, 5.5, 30.47], [-1.52, 3.2, 30.28], [-3.44, 1.85, 29.36], [-1.58, 4.71, 28.37], [-3.55, 0.03, 27.76], [-1.86, 2.4, 27.45], [-3.15, 4.01, 26.34]], "largest_force_eV_per_A": 0.065}, "notes_on_the_results": {"warnings": ["Alone, the slab of ScAlN₂ has states deep in its gap, as a face that isn't fully reconstructed does. Its bare levels, the dipole and the work may therefore be far from a real surface's, and so may the line-up where the crystals hardly bond.", "The joined cell has rearranged, moving an atom of Si in PtSi by 2.1 Å, and another search could end elsewhere."]}, "run_times": ["structure search with the learned potential PET-MAD and D3 (224 atoms): 730 s on 16 vCPUs (AMD EPYC).", "r²SCAN+rVV10 potentials and edges of a bulk crystal in our DFT code (8 atoms): 4 s on 16 vCPUs (AMD EPYC).", "HSE06 band edges of a bulk crystal in our DFT code (8 atoms): 5 s on 16 vCPUs (AMD EPYC).", "r²SCAN+rVV10 relaxation of a slab in our DFT code, 5 runs (80 to 224 atoms): 75 to 982 s each on 16 vCPUs (AMD EPYC).", "r²SCAN+rVV10 single point of a slab in our DFT code, 5 runs (80 to 224 atoms): 86 to 544 s each on 16 vCPUs (AMD EPYC)."]}